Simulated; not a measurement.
{"series": "The slip by 1/2[1 -1 0] on (1 1 0) in rock-salt TaC, by normal strain", "what_changes": "the normal strain", "about": "These values are gathered from the members' own records, and the series may have further members that aren't given here. A pair of members is compared in the methods that have both. The methods disagree on it if two put it in opposite orders, each by more than any stated margin, and it's otherwise too close to tell if one is within that margin. Signs are counted likewise. A percentage is null where the mean size is within the margin. Agreement between methods doesn't show that they're right.", "quantities": [{"quantity": "the highest energy on the straight path, in mJ/m²", "methods_and_checks": [{"for": ["−3% of normal strain", "+3% of normal strain"], "about": "r²SCAN relaxed a member in the DFT code, with plane waves and PAW, and any other functional is a single point on that structure, scaled to its own volume but for HSE06 and TASK. The strain lies along the normal, with the plane's lattice held. Every functional's energy is at r²SCAN's constant normal stress, and counts the work done against that, which is most of the strain's effect, so their agreement on it says little. The energy of slip hasn't been checked against measurements. The effect of strain or of carriers hasn't been checked against measurements."}, {"for": ["none"], "about": "r²SCAN relaxed a member in the DFT code, with plane waves and PAW, and any other functional is a single point on that structure, scaled to its own volume but for HSE06 and TASK. The energy of slip hasn't been checked against measurements."}], "members": [{"member": "−3% of normal strain", "r2SCAN": 2460.0, "PBEsol": 2702.0, "RPBE": 2366.0, "LDA": 2757.0}, {"member": "none", "r2SCAN": 1594.0, "PBEsol": 1799.0, "RPBE": 1478.0, "LDA": 1855.0}, {"member": "+3% of normal strain", "r2SCAN": 921.0, "PBEsol": 1056.0, "RPBE": 801.0, "LDA": 1115.0}], "agreement": {"margin": 5.0, "all methods": {"on_each_member's_sign": {"agree": 3, "disagree": 0}, "on_each_pair's_order": {"agree": 3, "disagree": 0}}, "PBEsol against r2SCAN": {"on_each_member's_sign": {"agree": 3, "disagree": 0}, "on_each_pair's_order": {"agree": 3, "disagree": 0}, "mean_difference": 194.0, "mean_absolute_difference_as_percent_of_the_mean_size": 11.7, "mean_absolute_difference_in_changes_between_members_as_percent_of_their_mean_size": 7.0}, "RPBE against r2SCAN": {"on_each_member's_sign": {"agree": 3, "disagree": 0}, "on_each_pair's_order": {"agree": 3, "disagree": 0}, "mean_difference": -110.0, "mean_absolute_difference_as_percent_of_the_mean_size": 6.6, "mean_absolute_difference_in_changes_between_members_as_percent_of_their_mean_size": 1.7}, "LDA against r2SCAN": {"on_each_member's_sign": {"agree": 3, "disagree": 0}, "on_each_pair's_order": {"agree": 3, "disagree": 0}, "mean_difference": 251.0, "mean_absolute_difference_as_percent_of_the_mean_size": 15.1, "mean_absolute_difference_in_changes_between_members_as_percent_of_their_mean_size": 6.7}}}]}